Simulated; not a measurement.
{"formula": "Sc3Zn4Ge2", "space_group": "P-62m", "property": "plasma frequency and Fermi velocity", "method": {"name": "r²SCAN", "program": "The DFT code and BoltzTraP2 26.3.1", "known_error": "In our tests on 28 metals, its plasma frequencies missed the measured ones by 13% in the median and were mostly too high, most of all in the magnets Fe and FeSn, at 1.7 and 2.6 times the measured."}, "notes": ["BoltzTraP2 interpolated the bands from 126 irreducible k-points. The sums over the Fermi surface are at 300 K, without spin–orbit coupling. The plasma frequency is Drude's, unscreened. All electrons are taken to have one mean free path λ, which isn't calculated. Correlations that make electrons heavier are left out."], "values": {"plasma_frequency_eV": 2.65, "rms_fermi_velocity_1e5_m_per_s": 3.46, "resistivity_times_mean_free_path_1e-16_ohm_m2": 25.8, "lowest_plasma_frequency_eV": 2.59, "highest_plasma_frequency_eV": 2.75, "resistivity_times_mean_free_path_along_best_axis_1e-16_ohm_m2": 22.9, "resistivity_times_mean_free_path_along_worst_axis_1e-16_ohm_m2": 27.4}, "structure": {"cell": {"a": 6.55, "c": 4.085}, "sites": [["Sc", "3f", 0.4294, 0, 0], ["Zn", "1a", 0, 0, 0], ["Zn", "3g", 0.7622, 0, 0.5], ["Ge", "2d", "1/3", "2/3", 0.5]], "relaxed_in": "r²SCAN", "starting_structure": "a guess, made by putting other elements into another crystal's structure, and relaxing or resizing it with learned potentials"}, "ground_state": {"method": "r²SCAN", "program": "dft", "energy_above_hull_meV_per_atom": 0, "magnetic_order": "none"}, "notes_on_the_results": {"notes": ["The plasma frequency is 2.59 eV in the ab plane and 2.75 along c, with a root mean square of 2.65. On their own k-mesh, these sums have 0.38 states per eV and atom at the Fermi level.", "The resistivity times λ is 27.4 × 10⁻¹⁶ Ω m² in the ab plane and 22.9 along c, with a harmonic mean of 25.8."]}, "run_times": {"this_property": ["r²SCAN single point with band energies, 2 runs (9 atoms, 360 k-points): 17 s (bands at 56 k-points) and 34 s (bands at 126 k-points) on 4 vCPUs (AMD EPYC).", "r²SCAN single point with band energies (9 atoms, 360 k-points, bands at 320 k-points): 17 s on 16 vCPUs (AMD EPYC).", "BoltzTraP2, band interpolation and Boltzmann transport, 2 runs (9 atoms, 6 bands): 3 s (56 irreducible k-points) and 3 s (126 irreducible k-points) on 4 vCPUs (AMD EPYC).", "Together these used 8.3 vCPU-minutes."]}}